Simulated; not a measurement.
{"formula": "FrCl", "space_group": "Pm-3m", "property": "relaxed structure and formation energy", "method": {"name": "r²SCAN+rVV10", "program": "dft", "known_error": "On compounds with a large volume per atom in our tests, it missed measured formation enthalpies by 0.06 eV per atom and volumes by 1.7% on average."}, "notes": ["A learned potential took the relaxation's first steps, and DFT finished it. No distortion of lower symmetry was looked for, except any that an order of spins or orbitals brings, so the crystal may be unstable against one.", "The values with spin–orbit coupling rest on a further run, with no atom moved. All the others leave it out.", "The hull is built from a list of measured and predicted phases of these elements, in the same method. Most of those were relaxed by a learned potential and then loosely by DFT, which in a few left the potential's cell as it was.", "The formation energy is relative to bcc Fr (a calculated form, as the solid has never been made) and Cl₂ molecules.", "Nearly all the compounds of Fr from which the hull is built are copies of like elements' compounds, so a missing competing phase is likelier than usual.", "Francium has no stable isotope, so this crystal is radioactive.", "The gap of a halide in r²SCAN+rVV10 is typically 25 to 35% too narrow, by our tests.", "With spin–orbit coupling a gap in r²SCAN+rVV10 is usually too narrow, so it needn't be nearer the real one than the gap without."], "structure": {"cell": {"a": 4.172}, "sites": [["Fr", "1a", 0, 0, 0], ["Cl", "1b", 0.5, 0.5, 0.5]], "relaxed_in": "r²SCAN+rVV10", "before_relaxation": {"source": "a guess, made by putting other elements into another crystal's structure, with its cell estimated from like compounds, by learned potentials and a fit to DFT's volumes", "space_group": "Pm-3m", "cell": {"a": 4.236}, "sites": [["Fr", "1a", 0, 0, 0], ["Cl", "1b", 0.5, 0.5, 0.5]]}}, "values": {"formation_energy_eV_per_atom": -2.266, "energy_above_hull_meV_per_atom": 0, "band_gap_eV": 5.36, "gap_is_direct": true, "least_direct_gap_eV": 5.36, "density_g_per_cm3": 5.91, "volume_Å3_per_atom": 36.32, "magnetic_order": "none", "formation_energy_with_spin_orbit_eV_per_atom": -2.267, "band_gap_with_spin_orbit_eV": 5.2, "least_direct_gap_with_spin_orbit_eV": 5.2, "dimensions_of_bonding": 3, "is_polar": false, "nearest_neighbours_Å": {"Fr–Cl": 3.61}, "neighbours": {"Fr": "8 Cl at 3.61 Å [FrCl₈ cube]", "Cl": "8 Fr at 3.61 Å"}, "lowest_mixture_of_other_formulas": [{"formula": "Fr6Cl5", "space_group": "C2/m", "share_of_atoms": 0.786, "formation_energy_eV_per_atom": -1.997, "structure_is_by_analogy": true}, {"formula": "FrCl2", "space_group": "I4/mmm", "share_of_atoms": 0.214, "formation_energy_eV_per_atom": -1.59, "structure_is_by_analogy": true}], "energy_above_that_mixture_meV_per_atom": -356}, "notes_on_the_results": {"notes": ["Another structure of this formula, one built by analogy with a form of CsCl, in space group Fm-3m, lies 48 meV per atom above the crystal.", "The relaxed crystal is itself among the listed phases, one built by analogy with a form of CsCl.", "No moments survive from a start with parallel spins.", "The band gap is direct, at Γ."]}, "run_times": {"relaxation_and_ground_state": ["The learned potential PET-MAD, first guess at the structure, which DFT may not use (2 atoms): 7 s on 4 vCPUs (AMD EPYC).", "r²SCAN+rVV10 single point, 2 runs (2 atoms): 5 s (5×5×5 k-mesh) and 8 s (108 k-points, spin-polarised) on 4 vCPUs (Intel Xeon).", "r²SCAN+rVV10 relaxation, 2 runs (2 atoms): 9 s (500 k-points, 4 steps) and 15 s (108 k-points, 5 steps) on 4 vCPUs (Intel Xeon).", "r²SCAN+rVV10 single point with band energies, 2 runs (2 atoms, 128 k-points): 4 s (bands at 2 k-points) and 5 s (bands at 48 k-points) on 4 vCPUs (Intel Xeon).", "r²SCAN+rVV10+SOC single point with band energies, 2 runs (2 atoms, 5×5×5 k-mesh): 17 s (bands at 7 k-points) and 33 s (with a search for the band edges over many further k-points) on 4 vCPUs (Intel Xeon).", "Together these used 6.9 vCPU-minutes."]}}